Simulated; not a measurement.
{"formula": "Ca3Si4P6", "space_group": "P2_1/m", "property": "Bader charges", "method": {"name": "r²SCAN, with Bader's analysis of the density", "program": "our DFT code", "known_error": "In our tests on over 100 crystals, our DFT code's and VASP's mean charges of an element differed by 0.01 e in the median, and by about 0.3 e at most, in perchlorates, where our DFT code's match a calculation with all the electrons."}, "notes": ["Sites are numbered by element in the order of the structure's list, and are given only where an element's atoms differ by 0.05 e or more.", "A Bader charge is not an oxidation state: in a salt it's usually smaller, and in an alloy it also counts how the atoms share the space.", "Our own script averages the atoms' charges, and gives any maximum of the density on a bond between two like atoms of a non-metal or metalloid to those atoms."], "values": {"mean_charges_e": {"Ca": 1.49, "Si": 1.58, "P": -1.8}, "charges_of_unlike_sites_e": {"Si1": 2.11, "Si2": 2.08, "Si3": 1.06, "P1": -1.83, "P2": -1.75, "P3": -1.8, "P4": -1.8}, "mean_basin_volumes_Å3": {"Ca": 14.5, "Si": 11.2, "P": 30.9}}, "structure": {"cell": {"a": 7.275, "b": 7.096, "c": 10.765, "beta": 99.85}, "sites": [["Ca", "2e", 0.0034, 0.25, 0.0211], ["Ca", "2e", 0.4167, 0.25, 0.6632], ["Ca", "2e", 0.9098, 0.25, 0.6482], ["Si", "2e", 0.3216, 0.25, 0.3151], ["Si", "2e", 0.8358, 0.25, 0.3166], ["Si", "4f", 0.4758, 0.5767, 0.9038], ["P", "2e", 0.113, 0.25, 0.4446], ["P", "2e", 0.6076, 0.25, 0.4366], ["P", "4f", 0.1891, 0.0028, 0.8118], ["P", "4f", 0.2824, 0.5028, 0.1869]], "relaxed_in": "r²SCAN", "starting_structure": "a guess, made by putting other elements into another crystal's structure, and relaxing or resizing it with learned potentials"}, "ground_state": {"method": "r²SCAN", "program": "our DFT code", "energy_above_hull_meV_per_atom": 59, "magnetic_order": "none"}, "notes_on_the_results": {"notes": ["The remaining notes are on the crystal's structure and ground state.", "At its size, the gap in r²SCAN is typically 20 to 40% too narrow, by our tests, and can be under half the real one."]}, "run_times": {"this_property": ["Our DFT code, r²SCAN single point with Bader charges (26 atoms, 72 k-points): 19 s on 16 vCPUs (AMD EPYC)."]}}